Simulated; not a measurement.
{"series": "Adsorption of the methylchlorosilanes on a free monolayer of WS₂", "what_changes": "the number of Cl", "about": "These values are gathered from the members' own records, and the series may have further members that aren't given here. A pair of members is compared in the methods that have both. The methods disagree on it if two put it in opposite orders, each by more than any stated margin, and it's otherwise too close to tell if one is within that margin. Signs are counted likewise. A percentage is null where the mean size is within the margin. Agreement between methods doesn't show that they're right.", "quantities": [{"quantity": "adsorption energy, in eV", "methods_and_checks": ["Plane-wave PAW DFT, with one adsorbate in a periodic slab's cell. A learned potential proposed the poses, r²SCAN+rVV10 relaxed the best, and the other functionals took its lowest structure, which they relaxed again on metals and left as it was elsewhere, so another form may be lower in them. Each value is for the lowest structure found in which the adsorbate stays whole, counted from the clean slab and the free adsorbate, and is negative for binding. A member that reacted in every start, or in effect in its lowest structure, is missing. Reactions weren't searched for and no barrier was calculated, so a member with no remark on a lower product may be only metastable too. Members can also differ in their cell, as each one's coverage shows, and unlike surfaces in their slab's thickness and in how fully they're ended."], "members": [{"member": "SiMe4", "note": "0.7 per nm²; no bond to the surface; its class is unchecked against measurements", "r²SCAN+rVV10": -0.34, "rev-vdW-DF2": -0.34, "RPBE-D3": -0.44, "HSE06-D3": -0.56, "ωB97M-V": -0.42}, {"member": "SiMe3Cl", "note": "0.7 per nm²; no bond to the surface; its class is unchecked against measurements", "r²SCAN+rVV10": -0.36, "rev-vdW-DF2": -0.36, "RPBE-D3": -0.45, "HSE06-D3": -0.6, "ωB97M-V": -0.46}, {"member": "SiCl4", "note": "0.7 per nm²; no bond to the surface; its class is unchecked against measurements", "r²SCAN+rVV10": -0.38, "rev-vdW-DF2": -0.37, "RPBE-D3": -0.44, "HSE06-D3": -0.65, "ωB97M-V": -0.48}], "agreement": {"margin": 0.05, "all methods": {"on_each_member's_sign": {"agree": 3, "disagree": 0}, "on_each_pair's_order": {"agree": 0, "disagree": 0, "too_close_to_tell": 3}}, "rev-vdW-DF2 against r²SCAN+rVV10": {"on_each_member's_sign": {"agree": 3, "disagree": 0}, "on_each_pair's_order": {"agree": 0, "disagree": 0, "too_close_to_tell": 3}, "mean_difference": 0.00333, "mean_absolute_difference_as_percent_of_the_mean_size": 0.9, "mean_absolute_difference_in_changes_between_members_as_percent_of_their_mean_size": null}, "RPBE-D3 against r²SCAN+rVV10": {"on_each_member's_sign": {"agree": 3, "disagree": 0}, "on_each_pair's_order": {"agree": 0, "disagree": 0, "too_close_to_tell": 3}, "mean_difference": -0.0833, "mean_absolute_difference_as_percent_of_the_mean_size": 23.1, "mean_absolute_difference_in_changes_between_members_as_percent_of_their_mean_size": null}, "HSE06-D3 against r²SCAN+rVV10": {"on_each_member's_sign": {"agree": 3, "disagree": 0}, "on_each_pair's_order": {"agree": 0, "disagree": 0, "too_close_to_tell": 3}, "mean_difference": -0.243, "mean_absolute_difference_as_percent_of_the_mean_size": 67.6, "mean_absolute_difference_in_changes_between_members_as_percent_of_their_mean_size": null}, "ωB97M-V against r²SCAN+rVV10": {"on_each_member's_sign": {"agree": 3, "disagree": 0}, "on_each_pair's_order": {"agree": 0, "disagree": 0, "too_close_to_tell": 3}, "mean_difference": -0.0933, "mean_absolute_difference_as_percent_of_the_mean_size": 25.9, "mean_absolute_difference_in_changes_between_members_as_percent_of_their_mean_size": null}}}]}